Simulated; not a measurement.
{"material": "amorphous Al₅₆Y₃₄Si₁₀ oxide", "family": "silicate, aluminate and oxynitride glasses", "design": {"Al": 56, "Mg": 0, "Sr": 0, "La": 0, "Y": 34, "Sc": 0, "Ta": 0, "Ti": 0, "nitrogen": 0}, "nominal_atomic_percent": {"Al": 21.96, "Y": 13.33, "Si": 3.92, "O": 60.78}, "method": "One small cell of this glass, which a learned potential quenched from the melt. r²SCAN in the DFT code relaxed the atoms without spin, in a cell whose volume the potential had set, and HSE06 was run on the result. A gap lies between a cell's highest filled and lowest empty levels at Γ, so tail and defect states count. The formation energy is from the elements' crystals and O₂ and N₂ molecules, with no correction. The quench is many orders of magnitude faster than any real melt's, and the glass has no hydrogen or pores, so a deposited film may be denser or lighter. This composition may crystallise or unmix when it is really melted.", "check_against_measurements": "None of these values has been checked against measurements.", "atoms_in_the_cell": {"Al": 17, "O": 48, "Si": 3, "Y": 11}, "shows_crystalline_order": false, "formation_energy_ev_per_atom": -3.343, "r2scan_gap_ev": 4.391, "hse06_gap_ev": 5.426, "relaxation": {"converged": true, "steps": 6, "energy_change_ev": -0.066, "largest_force_left_ev_per_angstrom": 0.038}, "structure_from_the_learned_potential": {"cubic_cell_side_angstrom": 10.01, "positions_angstrom": {"Al": [[4.634, 1.375, 5.472], [2.578, 7.578, 7.61], [4.092, 1.436, 0.9], [1.652, 0.014, 1.03], [6.091, 8.035, 1.772], [6.758, 2.509, 0.882], [6.83, 5.243, 3.211], [6.505, 6.917, 5.884], [8.935, 5.448, 5.144], [1.326, 3.391, 0.519], [9.748, 1.635, 2.096], [1.65, 7.107, 4.66], [3.137, 7.412, 1.914], [6.766, 0.819, 3.009], [5.098, 6.93, 9.384], [1.068, 4.997, 2.706], [0.937, 6.621, 0.328]], "O": [[6.008, 8.332, 0.051], [0.137, 9.834, 2.06], [0.699, 1.701, 3.764], [6.092, 5.494, 9.248], [9.337, 5.804, 6.798], [0.538, 3.785, 9.014], [7.1, 9.152, 2.653], [5.204, 0.081, 4.429], [5.123, 5.178, 3.529], [4.49, 8.355, 2.636], [0.723, 1.547, 0.38], [4.576, 0.868, 7.127], [9.316, 6.986, 9.611], [7.777, 2.829, 6.781], [7.717, 3.24, 9.514], [2.804, 8.737, 4.625], [1.374, 8.823, 7.262], [5.047, 7.483, 5.09], [8.292, 0.008, 8.355], [2.989, 1.624, 4.895], [7.544, 1.44, 4.453], [6.629, 4.096, 1.759], [2.602, 3.677, 3.267], [1.905, 5.122, 1.018], [3.425, 3.785, 7.25], [0.233, 8.191, 4.685], [2.465, 6.457, 6.132], [5.586, 2.868, 5.383], [0.215, 3.466, 1.959], [5.441, 1.642, 2.086], [3.128, 2.933, 0.38], [1.726, 6.481, 8.696], [4.237, 6.537, 0.874], [1.006, 1.718, 7.084], [0.539, 5.374, 4.438], [7.116, 8.034, 7.045], [5.955, 5.351, 6.453], [2.743, 1.077, 2.277], [4.25, 7.753, 8.094], [7.672, 6.554, 4.517], [7.116, 6.608, 2.009], [7.987, 1.591, 1.81], [9.896, 6.215, 1.924], [1.83, 8.137, 1.004], [7.847, 4.117, 4.426], [3.131, 0.277, 9.944], [5.47, 1.92, 9.634], [2.451, 6.428, 3.208]], "Si": [[4.396, 8.685, 4.272], [2.265, 2.092, 3.5], [7.259, 2.789, 5.247]], "Y": [[1.273, 4.812, 7.317], [9.231, 8.0, 7.735], [6.108, 9.611, 8.266], [4.158, 4.51, 1.696], [4.125, 5.004, 5.386], [9.037, 8.065, 2.824], [1.177, 0.139, 5.477], [8.062, 5.318, 0.358], [5.984, 3.725, 7.959], [2.87, 1.796, 8.226], [9.22, 1.955, 8.414]]}}, "structure_relaxed_by_dft": {"cubic_cell_side_angstrom": 10.01, "positions_angstrom": {"Al": [[4.624, 1.385, 5.464], [2.58, 7.583, 7.614], [4.096, 1.433, 0.905], [1.656, 0.024, 1.036], [6.093, 8.03, 1.767], [6.757, 2.508, 0.875], [6.827, 5.239, 3.21], [6.5, 6.919, 5.866], [8.927, 5.43, 5.156], [1.348, 3.398, 0.525], [9.757, 1.645, 2.087], [1.635, 7.109, 4.68], [3.128, 7.406, 1.912], [6.771, 0.821, 2.997], [5.085, 6.935, 9.381], [1.05, 5.002, 2.71], [0.928, 6.616, 0.332]], "O": [[6.013, 8.324, 0.042], [0.14, 9.838, 2.062], [0.698, 1.704, 3.766], [6.076, 5.495, 9.233], [9.328, 5.792, 6.802], [0.545, 3.805, 9.031], [7.1, 9.153, 2.645], [5.188, 0.095, 4.417], [5.125, 5.161, 3.535], [4.48, 8.363, 2.624], [0.727, 1.546, 0.368], [4.591, 0.874, 7.118], [9.316, 6.998, 9.606], [7.78, 2.809, 6.774], [7.704, 3.253, 9.502], [2.793, 8.747, 4.624], [1.386, 8.835, 7.274], [5.047, 7.5, 5.073], [8.304, 10.01, 8.334], [2.972, 1.642, 4.913], [7.565, 1.415, 4.454], [6.638, 4.099, 1.75], [2.602, 3.677, 3.267], [1.913, 5.134, 1.036], [3.463, 3.78, 7.264], [0.216, 8.194, 4.71], [2.452, 6.456, 6.143], [5.592, 2.862, 5.364], [0.222, 3.468, 1.946], [5.452, 1.658, 2.085], [3.143, 2.937, 0.378], [1.72, 6.479, 8.695], [4.237, 6.533, 0.879], [1.006, 1.688, 7.117], [0.526, 5.37, 4.44], [7.117, 8.023, 7.031], [5.933, 5.364, 6.445], [2.744, 1.101, 2.277], [4.249, 7.758, 8.095], [7.675, 6.537, 4.517], [7.109, 6.603, 2.004], [7.991, 1.595, 1.804], [9.893, 6.216, 1.92], [1.828, 8.133, 1.002], [7.848, 4.097, 4.426], [3.14, 0.273, 9.956], [5.473, 1.91, 9.636], [2.44, 6.444, 3.221]], "Si": [[4.379, 8.704, 4.262], [2.258, 2.096, 3.506], [7.259, 2.77, 5.242]], "Y": [[1.272, 4.815, 7.334], [9.237, 7.989, 7.724], [6.13, 9.607, 8.242], [4.172, 4.506, 1.698], [4.119, 5.004, 5.398], [9.053, 8.064, 2.818], [1.179, 0.149, 5.495], [8.041, 5.32, 0.339], [5.974, 3.707, 7.96], [2.888, 1.784, 8.237], [9.24, 1.94, 8.454]]}}, "run_times": ["a learned potential's quench at 7 K/ps in LAMMPS, 4 melts to a run, 4 runs (398 to 403 atoms): 2,884 to 2,989 s each on 4 vCPUs (Intel Xeon).", "a learned potential's quench of 6 small cells in LAMMPS (79 atoms): 196 s on 4 vCPUs (AMD EPYC).", "r²SCAN relaxation, 6 runs (79 atoms): 36 to 67 s each on 16 vCPUs (Intel Xeon).", "r²SCAN single point, 6 runs (79 atoms): 7 to 13 s each on 16 vCPUs (Intel Xeon).", "HSE06 single point, 6 runs (79 atoms): 18 to 35 s each on 16 vCPUs (Intel Xeon)."]}